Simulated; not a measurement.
{"material": "F-43m CdTe(111)B on P6₃/mmc MoS₂(0001)", "family": "junctions of semiconductors and insulators", "design": {"substrate": "MoS2", "film": "CdTe", "fit": 1}, "method": "One abrupt interface between two stoichiometric slabs in vacuum, at 0 K, with the film strained to the substrate. Indices are on the axes of each space group's standard setting. Each crystal was relaxed beforehand in r²SCAN+rVV10 in VASP. The learned potential PET-MAD ranked its faces and endings, and with D3 chose the arrangement, and but for magnetic metals and some other magnets set the film's thinning and inner displacements and each slab's far face, which DFT holds as they are. r²SCAN+rVV10 in our DFT code (PAW, 480 eV, dipole correction) relaxed up to 6 Å on each side of the interface, and the same atoms of each slab alone, for up to three pairs of endings. The values are those of the pair with the highest work of separation less the cost of its two cuts, which is the potential's less what the bare slabs gain in DFT. Band edges are those of the unstrained bulk crystals in HSE06, plus any spin–orbit shift from r²SCAN in VASP, lined up by the atoms' potentials in each slab's middle, and followed to the interface along any field there.", "check_against_measurements": {"summary": "The valence offsets were compared with published measurements on 103 pairs, whatever face was measured, and the conduction offsets on 40, many of them derived from measured gaps. They were 0.91 and 0.93 eV off (root mean square). Half of the valence offsets were within 0.38 eV, but 19 missed by over 1 eV, and the worst by 3.9 eV. Sorted afterwards, those with a face that is said to be made neutral by a partly filled plane, or with a warning of a field, did no better than predicting no change, and those with a gap of over 6 eV were about 1.2 eV off. The work and the dipole are unchecked. About a fifth of the library was added after this comparison: most of its magnets, ordered alloys and semimetals, every crystal of over 24 atoms, and those with Pr, Nd or a noble gas.", "properties": {"valence offset": {"bar": "missed, with a mean error in a change of 0.92 eV, against a bar of 0.35 and 1.76 for predicting no change", "least_change_taken_as_resolved": "0.95 eV"}, "conduction offset": {"bar": "missed, with a mean error in a change of 0.70 eV, against a bar of 0.35 and 1.42 for predicting no change", "least_change_taken_as_resolved": "0.95 eV"}}}, "known_limit": "Our DFT code often warns that a k-mesh, which is shifted off Γ, lacks the crystal's symmetry. For 107 bulk crystals with that warning, the HSE06 gaps were within 0.1 eV of VASP's. Its effect on the slabs is untested.", "warnings": ["Nothing tests how far the two crystals would react in time, or whether this interface could be grown. Other faces, endings or oxygen contents can give very different values."], "caution": "Some of these results are doubtful; see the notes after them.", "substrate": {"formula": "MoS2", "space_group": "P6_3/mmc", "lattice_lengths_A": [3.175, 3.175, 12.402], "face": "(0001)", "cells_in_the_ending": 1, "outer_planes_before_relaxing": "S, Mo at 1.6 Å", "on_the_relaxed_bare_face": "each element's outermost atom lies at a depth of 0.0 Å for S and 1.6 Å for Mo", "hse06_gap_eV": 1.45, "r2scan_rvv10_gap_without_spin_orbit_coupling_eV": 1.01, "spin_orbit_coupling_included": true, "bare_ionisation_energy_eV": 5.73, "bare_electron_affinity_eV": 4.29}, "film": {"formula": "CdTe", "space_group": "F-43m", "lattice_lengths_A": [6.527, 6.527, 6.527], "face": "(111)B", "cells_in_the_ending": 4, "outer_planes_before_relaxing": "Cd, Te₄ at 2.8 Å", "on_the_relaxed_bare_face": "each element's outermost atom lies at a depth of 0.0 Å for Cd and 0.7 Å for Te", "note": "The lattice lengths are the unstrained crystal's, and the bare levels the strained film's.", "hse06_gap_eV": 1.29, "r2scan_rvv10_gap_without_spin_orbit_coupling_eV": 1.17, "spin_orbit_coupling_included": true, "bare_ionisation_energy_eV": 5.33, "bare_electron_affinity_eV": 4.04}, "fit": "4 cells of CdTe(111)B on 9 of MoS₂(0001), with [1-10] along [11-20], in 78.6 Å² and 156 atoms; the film is strained by +3.2% and +3.2% in the plane and −2.4% along its normal", "values": {"valence_offset_eV": 0.63, "conduction_offset_eV": 0.48, "work_of_separation_J_per_m2": 0.32, "shortest_distance_across_A": 2.63, "interface_dipole_eV": 0.23, "alignment": "staggered (type II), with the lower conduction edge in MoS₂ and the higher valence edge in CdTe"}, "standard_errors": {}, "definitions": {"valence_offset_eV": "The film's valence edge less the substrate's.", "conduction_offset_eV": "The film's conduction edge less the substrate's.", "work_of_separation_J_per_m2": "The energy to part the interface into two relaxed slabs, with the film still strained.", "shortest_distance_across_A": "The shortest distance between an atom of the substrate and one of the film.", "interface_dipole_eV": "How far joining raises the film's levels against the substrate's, from where a common vacuum level puts them."}, "search": ["the learned potential PET-MAD, with D3's dispersion, relaxed 32 placings of 2 pairs of endings, and has a work of separation of 0.34 J/m² for this one", "MoS₂ ends, before relaxing and in one cell of its face, in S, Mo at 1.6 Å", "CdTe(111)B is made neutral by a partly filled outer plane, and ends, before relaxing and in 4 cells of its face, in Cd, Te₄ at 2.8 Å"], "other_endings": ["in the same DFT with CdTe ending in Te₃, Cd₄ at 0.9 Å, which ranks 0.09 J/m² behind: valence offset −0.31 eV, conduction offset −0.46 eV, dipole −0.13 eV and work of separation 0.20 J/m², with a bare ionisation energy of 5.91 eV for CdTe and Te–S nearest across (its joined cell's furthest atom, of Cd, moved 0.67 Å)"], "bonding": "shortest distance across 2.63 Å (Cd–S, the film's atom first); contacts within 1.17 times their covalent radii and 0.7 Å of both atoms' shortest: Cd–S 1.3 per nm² at 2.63 Å", "structure": {"cell_A": [[9.524, 0.0, 0.0], [-4.762, 8.248, 0.0], [0.0, 0.0, 57.6]], "symbols": "S Mo S S Mo S S Mo S S Mo S S Mo S S Mo S S Mo S S Mo S S Mo S S Mo S S Mo S S Mo S S Mo S S Mo S S Mo S S Mo S S Mo S S Mo S S Mo S S Mo S S Mo S S Mo S S Mo S S Mo S S Mo S S Mo S S Mo S S Mo S S Mo S S Mo S S Mo S S Mo S S Mo S S Mo S S Mo S S Mo S Cd Cd Cd Te Te Te Te Cd Cd Cd Cd Te Te Te Te Cd Cd Cd Cd Te Te Te Te Cd Cd Cd Cd Te Te Te Te Cd Cd Cd Cd Te Te Te Te Cd Cd Cd Cd Te Te Te Te Cd", "substrate_atoms": 108, "positions_from_the_learned_potential_A": [[1.59, 0.92, 6.94], [-0.0, 1.83, 8.5], [1.59, 0.92, 10.05], [-0.0, 1.83, 13.1], [1.59, 0.92, 14.66], [-0.0, 1.83, 16.21], [1.59, 0.92, 19.3], [-0.0, 1.83, 20.86], [1.59, 0.92, 22.42], [0.01, 1.82, 25.44], [1.59, 0.91, 27.01], [0.01, 1.84, 28.56], [-0.0, 3.67, 6.94], [-1.59, 4.58, 8.5], [-0.0, 3.67, 10.05], [-1.59, 4.58, 13.1], [-0.0, 3.67, 14.66], [-1.59, 4.58, 16.21], [-0.0, 3.67, 19.3], [-1.59, 4.58, 20.86], [-0.0, 3.67, 22.42], [-1.58, 4.57, 25.43], [0.01, 3.66, 26.99], [-1.58, 4.58, 28.53], [-1.59, 6.42, 6.94], [-3.18, 7.33, 8.5], [-1.59, 6.42, 10.05], [-3.17, 7.33, 13.1], [-1.59, 6.42, 14.66], [-3.17, 7.33, 16.21], [-1.59, 6.42, 19.3], [-3.17, 7.33, 20.86], [-1.59, 6.42, 22.42], [-3.17, 7.33, 25.44], [-1.58, 6.41, 26.98], [-3.15, 7.32, 28.55], [4.76, 0.92, 6.94], [3.17, 1.83, 8.5], [4.76, 0.92, 10.05], [3.17, 1.83, 13.1], [4.76, 0.92, 14.66], [3.17, 1.83, 16.21], [4.76, 0.92, 19.3], [3.17, 1.83, 20.86], [4.76, 0.92, 22.42], [3.18, 1.83, 25.46], [4.77, 0.91, 27.01], [3.18, 1.83, 28.57], [3.17, 3.67, 6.94], [1.59, 4.58, 8.5], [3.17, 3.67, 10.05], [1.59, 4.58, 13.1], [3.17, 3.67, 14.66], [1.59, 4.58, 16.21], [3.17, 3.67, 19.3], [1.59, 4.58, 20.86], [3.17, 3.67, 22.42], [1.6, 4.57, 25.44], [3.18, 3.66, 27.01], [1.58, 4.57, 28.56], [1.59, 6.42, 6.94], [-0.0, 7.33, 8.5], [1.59, 6.42, 10.05], [-0.0, 7.33, 13.1], [1.59, 6.42, 14.66], [-0.0, 7.33, 16.21], [1.59, 6.42, 19.3], [-0.0, 7.33, 20.86], [1.59, 6.42, 22.42], [0.01, 7.33, 25.44], [1.57, 6.39, 27.0], [-0.01, 7.32, 28.56], [7.94, 0.92, 6.94], [6.35, 1.83, 8.5], [7.93, 0.92, 10.05], [6.35, 1.83, 13.1], [7.94, 0.92, 14.66], [6.35, 1.83, 16.21], [7.94, 0.92, 19.3], [6.35, 1.83, 20.86], [7.94, 0.92, 22.42], [6.35, 1.82, 25.44], [7.94, 0.94, 27.0], [6.36, 1.84, 28.56], [6.35, 3.67, 6.94], [4.76, 4.58, 8.5], [6.35, 3.67, 10.05], [4.76, 4.58, 13.1], [6.35, 3.67, 14.66], [4.76, 4.58, 16.21], [6.35, 3.67, 19.3], [4.76, 4.58, 20.86], [6.35, 3.67, 22.42], [4.77, 4.57, 25.44], [6.35, 3.66, 26.99], [4.78, 4.57, 28.56], [4.76, 6.42, 6.94], [3.17, 7.33, 8.5], [4.76, 6.42, 10.05], [3.17, 7.33, 13.1], [4.76, 6.42, 14.66], [3.17, 7.33, 16.21], [4.76, 6.42, 19.3], [3.17, 7.33, 20.86], [4.76, 6.42, 22.42], [3.18, 7.33, 25.46], [4.8, 6.39, 26.99], [3.18, 7.32, 28.51], [0.72, 0.33, 50.65], [5.83, 0.33, 50.65], [-1.49, 4.14, 50.65], [-1.49, 7.1, 50.62], [3.27, 6.89, 50.66], [1.07, 3.08, 50.65], [5.47, 3.08, 50.65], [-1.48, 7.1, 47.76], [3.28, 7.08, 47.82], [0.91, 2.98, 47.82], [5.65, 2.98, 47.82], [0.9, 5.72, 46.95], [5.66, 5.72, 46.95], [3.28, 1.6, 46.95], [8.04, 1.6, 46.95], [0.9, 5.72, 44.12], [5.66, 5.72, 44.12], [3.28, 1.6, 44.12], [8.04, 1.6, 44.12], [3.28, 4.35, 43.28], [-1.48, 4.35, 43.28], [5.66, 0.22, 43.28], [0.9, 0.22, 43.28], [3.28, 4.35, 40.44], [-1.48, 4.35, 40.44], [5.66, 0.22, 40.44], [0.9, 0.22, 40.44], [5.66, 2.97, 39.6], [0.9, 2.97, 39.6], [3.28, 7.1, 39.6], [-1.48, 7.1, 39.6], [5.66, 2.97, 36.76], [0.9, 2.97, 36.76], [3.28, 7.1, 36.76], [-1.48, 7.1, 36.76], [8.04, 1.6, 36.02], [3.28, 1.6, 35.79], [5.66, 5.72, 36.01], [0.89, 5.72, 36.01], [8.04, 1.75, 33.2], [3.31, 1.61, 32.89], [5.81, 5.64, 33.18], [0.75, 5.64, 33.19], [0.8, 0.17, 32.29], [5.77, 0.16, 32.25], [-1.48, 4.33, 32.1], [3.27, 4.48, 32.28], [3.31, 7.11, 31.1]], "relaxed_positions_A": [[1.59, 0.92, 6.94], [-0.0, 1.83, 8.5], [1.59, 0.92, 10.05], [0.0, 1.83, 13.1], [1.59, 0.92, 14.66], [0.0, 1.83, 16.21], [1.59, 0.92, 19.3], [0.0, 1.83, 20.86], [1.59, 0.92, 22.42], [0.01, 1.83, 25.5], [1.59, 0.91, 27.06], [0.01, 1.84, 28.62], [-0.0, 3.67, 6.94], [-1.59, 4.58, 8.5], [-0.0, 3.67, 10.05], [-1.59, 4.58, 13.1], [0.0, 3.67, 14.66], [-1.59, 4.58, 16.21], [0.0, 3.67, 19.3], [-1.59, 4.58, 20.86], [0.0, 3.67, 22.42], [-1.58, 4.57, 25.48], [0.0, 3.66, 27.04], [-1.58, 4.58, 28.58], [-1.59, 6.42, 6.94], [-3.18, 7.33, 8.5], [-1.59, 6.42, 10.05], [-3.17, 7.33, 13.1], [-1.59, 6.42, 14.66], [-3.17, 7.33, 16.21], [-1.59, 6.42, 19.3], [-3.17, 7.33, 20.86], [-1.59, 6.42, 22.42], [-3.17, 7.33, 25.49], [-1.58, 6.41, 27.03], [-3.16, 7.32, 28.6], [4.76, 0.92, 6.94], [3.17, 1.83, 8.5], [4.76, 0.92, 10.05], [3.17, 1.83, 13.1], [4.76, 0.92, 14.66], [3.17, 1.83, 16.21], [4.76, 0.92, 19.3], [3.17, 1.83, 20.86], [4.76, 0.92, 22.42], [3.18, 1.83, 25.51], [4.77, 0.91, 27.06], [3.18, 1.83, 28.62], [3.17, 3.67, 6.94], [1.59, 4.58, 8.5], [3.17, 3.67, 10.05], [1.59, 4.58, 13.1], [3.17, 3.67, 14.66], [1.59, 4.58, 16.21], [3.17, 3.67, 19.3], [1.59, 4.58, 20.86], [3.17, 3.67, 22.42], [1.6, 4.57, 25.5], [3.18, 3.66, 27.06], [1.58, 4.57, 28.61], [1.59, 6.42, 6.94], [-0.0, 7.33, 8.5], [1.59, 6.42, 10.05], [0.0, 7.33, 13.1], [1.59, 6.42, 14.66], [0.0, 7.33, 16.21], [1.59, 6.42, 19.3], [0.0, 7.33, 20.86], [1.59, 6.42, 22.42], [0.01, 7.33, 25.49], [1.58, 6.4, 27.05], [-0.01, 7.32, 28.61], [7.94, 0.92, 6.94], [6.35, 1.83, 8.5], [7.93, 0.92, 10.05], [6.35, 1.83, 13.1], [7.94, 0.92, 14.66], [6.35, 1.83, 16.21], [7.94, 0.92, 19.3], [6.35, 1.83, 20.86], [7.94, 0.92, 22.42], [6.35, 1.82, 25.49], [7.94, 0.92, 27.06], [6.36, 1.84, 28.61], [6.35, 3.67, 6.94], [4.76, 4.58, 8.5], [6.35, 3.67, 10.05], [4.76, 4.58, 13.1], [6.35, 3.67, 14.66], [4.76, 4.58, 16.21], [6.35, 3.67, 19.3], [4.76, 4.58, 20.86], [6.35, 3.67, 22.42], [4.76, 4.57, 25.49], [6.36, 3.66, 27.04], [4.78, 4.58, 28.61], [4.76, 6.42, 6.94], [3.17, 7.33, 8.5], [4.76, 6.42, 10.05], [3.17, 7.33, 13.1], [4.76, 6.42, 14.66], [3.17, 7.33, 16.21], [4.76, 6.42, 19.3], [3.17, 7.33, 20.86], [4.76, 6.42, 22.42], [3.18, 7.33, 25.5], [4.78, 6.4, 27.04], [3.18, 7.32, 28.58], [0.7, 0.34, 50.69], [5.82, 0.34, 50.69], [-1.51, 4.15, 50.69], [-1.5, 7.11, 50.65], [3.26, 6.9, 50.69], [1.06, 3.09, 50.68], [5.46, 3.09, 50.68], [-1.5, 7.11, 47.79], [3.27, 7.09, 47.85], [0.9, 2.99, 47.85], [5.64, 2.99, 47.85], [0.88, 5.73, 46.99], [5.65, 5.73, 46.99], [3.27, 1.61, 46.99], [8.03, 1.61, 46.99], [0.88, 5.73, 44.15], [5.64, 5.73, 44.15], [3.26, 1.61, 44.15], [8.03, 1.61, 44.15], [3.27, 4.36, 43.31], [-1.5, 4.36, 43.31], [5.65, 0.23, 43.31], [0.88, 0.23, 43.31], [3.26, 4.36, 40.47], [-1.5, 4.36, 40.47], [5.64, 0.23, 40.47], [0.88, 0.23, 40.47], [5.65, 2.98, 39.63], [0.88, 2.98, 39.63], [3.27, 7.11, 39.63], [-1.5, 7.11, 39.63], [5.64, 2.98, 36.79], [0.88, 2.98, 36.79], [3.26, 7.11, 36.79], [-1.5, 7.11, 36.79], [8.02, 1.61, 36.04], [3.26, 1.61, 35.8], [5.65, 5.73, 36.03], [0.88, 5.73, 36.03], [8.04, 1.76, 33.24], [3.3, 1.59, 32.92], [5.82, 5.63, 33.23], [0.74, 5.63, 33.23], [0.8, 0.17, 32.29], [5.76, 0.16, 32.26], [-1.48, 4.34, 32.11], [3.27, 4.47, 32.28], [3.3, 7.09, 31.2]], "largest_force_eV_per_A": 0.069}, "notes_on_the_results": {"warnings": ["CdTe's bare levels, and so the dipole, are those of its partly filled plane, and may be far from a real surface's. So may the line-up, where the crystals hardly bond.", "The joined cell has rearranged, moving an atom of Cd in CdTe by 3.2 Å, and another search could end elsewhere.", "Alone, the slab of CdTe has rearranged, moving an atom of Cd by 3.3 Å, much as in the joined cell. Its bare levels are that slab's, and the work is measured against it."]}, "run_times": ["structure search with the learned potential PET-MAD and D3 (156 atoms): 343 s on 16 vCPUs (AMD EPYC).", "r²SCAN+rVV10 potentials and edges of a bulk crystal in our DFT code, 2 runs (2 to 6 atoms): 4 to 5 s each on 16 vCPUs (AMD EPYC, Intel Xeon).", "HSE06 band edges of a bulk crystal in our DFT code, 2 runs (2 to 6 atoms): 6 to 9 s each on 16 vCPUs (AMD EPYC).", "r²SCAN+rVV10 relaxation of a slab in our DFT code, 5 runs (48 to 156 atoms): 29 to 515 s each on 16 vCPUs (AMD EPYC, Intel Xeon).", "r²SCAN+rVV10 single point of a slab in our DFT code, 2 runs (156 atoms): 187 to 238 s each on 60 vCPUs (Intel Xeon).", "r²SCAN+rVV10 single point of a slab in our DFT code, 3 runs (48 to 108 atoms): 81 to 105 s each on 16 vCPUs (AMD EPYC)."]}